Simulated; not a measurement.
{"series": "Adsorption of the compounds MCl4 on Si(111), with one OH on each top Si atom", "what_changes": "the central atom M", "about": "These values are gathered from the members' own records, and the series may have further members that aren't given here. A pair of members is compared in the methods that have both. The methods disagree on it if two put it in opposite orders, each by more than any stated margin, and it's otherwise too close to tell if one is within that margin. Signs are counted likewise. A percentage is null where the mean size is within the margin. Agreement between methods doesn't show that they're right.", "quantities": [{"quantity": "adsorption energy, in eV", "methods_and_checks": ["Plane-wave PAW DFT, with one adsorbate in a periodic slab's cell. A learned potential proposed the poses, r²SCAN+rVV10 relaxed the best, and the other functionals took its lowest structure, which they relaxed again on metals and left as it was elsewhere, so another form may be lower in them. Each value is for the lowest structure found in which the adsorbate stays whole, counted from the clean slab and the free adsorbate, and is negative for binding. A member that reacted in every start, or in effect in its lowest structure, is missing. Reactions weren't searched for and no barrier was calculated, so a member with no remark on a lower product may be only metastable too. Members can also differ in their cell, as each one's coverage shows, and unlike surfaces in their slab's thickness and in how fully they're ended."], "members": [{"member": "SiCl4", "note": "0.9 per nm²; hydrogen-bonded; its class is unchecked against measurements", "r²SCAN+rVV10": -0.34, "rev-vdW-DF2": -0.3, "RPBE-D3": -0.33, "HSE06-D3": -0.4, "ωB97M-V": -0.35}, {"member": "ZrCl4", "note": "0.9 per nm²; Zr bonded to the surface's O at 2.23 Å, hydrogen-bonded; the search also met a lower product of a reaction, at -1.54 eV in r²SCAN+rVV10; its class is unchecked against measurements", "r²SCAN+rVV10": -1.14, "rev-vdW-DF2": -0.96, "RPBE-D3": -0.66, "HSE06-D3": -1.16, "ωB97M-V": -1.22}, {"member": "HfCl4", "note": "0.9 per nm²; Hf bonded to the surface's O at 2.20 Å, hydrogen-bonded; its class is unchecked against measurements", "r²SCAN+rVV10": -1.14, "rev-vdW-DF2": -0.95, "RPBE-D3": -0.63, "HSE06-D3": -1.16, "ωB97M-V": -1.23}], "agreement": {"margin": 0.05, "all methods": {"on_each_member's_sign": {"agree": 3, "disagree": 0}, "on_each_pair's_order": {"agree": 2, "disagree": 0, "too_close_to_tell": 1}}, "rev-vdW-DF2 against r²SCAN+rVV10": {"on_each_member's_sign": {"agree": 3, "disagree": 0}, "on_each_pair's_order": {"agree": 2, "disagree": 0, "too_close_to_tell": 1}, "mean_difference": 0.137, "mean_absolute_difference_as_percent_of_the_mean_size": 15.6, "mean_absolute_difference_in_changes_between_members_as_percent_of_their_mean_size": 18.7}, "RPBE-D3 against r²SCAN+rVV10": {"on_each_member's_sign": {"agree": 3, "disagree": 0}, "on_each_pair's_order": {"agree": 2, "disagree": 0, "too_close_to_tell": 1}, "mean_difference": 0.333, "mean_absolute_difference_as_percent_of_the_mean_size": 38.2, "mean_absolute_difference_in_changes_between_members_as_percent_of_their_mean_size": 62.5}, "HSE06-D3 against r²SCAN+rVV10": {"on_each_member's_sign": {"agree": 3, "disagree": 0}, "on_each_pair's_order": {"agree": 2, "disagree": 0, "too_close_to_tell": 1}, "mean_difference": -0.0333, "mean_absolute_difference_as_percent_of_the_mean_size": 3.8, "mean_absolute_difference_in_changes_between_members_as_percent_of_their_mean_size": 5.0}, "ωB97M-V against r²SCAN+rVV10": {"on_each_member's_sign": {"agree": 3, "disagree": 0}, "on_each_pair's_order": {"agree": 2, "disagree": 0, "too_close_to_tell": 1}, "mean_difference": -0.06, "mean_absolute_difference_as_percent_of_the_mean_size": 6.9, "mean_absolute_difference_in_changes_between_members_as_percent_of_their_mean_size": 10.0}}}]}